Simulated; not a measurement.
{"reaction": "RuCl4 + HN(CH3)2 → Ru(N(CH3)2)Cl3 + HCl", "what": "Protolysis in the gas: the N(CH3)2 of HN(CH3)2 takes the place of Cl on Ru, and that leaves with its H.", "about": "One reaction of two uncharged molecules in the gas. The first is a precursor for atomic layer or chemical vapour deposition, a fragment of one or the product of its earlier exchanges, and the other a co-reactant, etchant, by-product or radical that it may meet. Such reactions run where doses overlap, and are only analogues of those on a surface. The reaction was listed by rule, so the same pair may react faster in another way, and its molecules may never have been made. Each is taken as a monomer, though some, such as BH3 and many of Al's, dimerise. Formulas show which atoms are joined, and no multiple bonds.", "method": {"program": "PySCF 2.15.1, in Gaussian basis sets with density fitting. Elements beyond Kr have scalar-relativistic core potentials, and lighter ones no relativity.", "search": "The learned potential OrbMol-v2 searched each molecule's shapes, conformers and spins. It sought the path from random guesses with the bonds half made, and by drawing the free molecules together, and followed each saddle down on both sides. Isomers of one complex are taken to interconvert freely.", "structures": "The lowest few forms of each molecule and the lowest path's saddles were relaxed in ωB97X-D3(BJ), in def2-TZVP with def2-SVP on C and H. So were that path's intermediates, and the reactants' complex and the deepest one where the potential binds them by over 34 kJ/mol, in one whole spin. That functional also gave the harmonic vibrations (by finite differences), the dipoles, the Mayer bond orders and the Hirshfeld charges, whose free atoms are spherical, spin-restricted Hartree–Fock ones.", "energies": "Single points on those structures in def2-TZVPD, with no counterpoise correction. ωB97M-V is the main method, and each molecule has the spin that is lowest in it. Open shells are unrestricted, and so is a singlet saddle, pair's complex or molecule with a partly filled d shell, where ωB97X-D3(BJ) finds that lower. Those states were tested for stability only in that functional, from which the others start. The d⁰ molecules of Cr, Ru and Os were tested too, unless a doubt says otherwise, but are taken as open shells only where all four functionals prefer that by 8 kJ/mol or more, since exact exchange favours it. Other singlet molecules are restricted and untested. r²SCAN has no exact exchange, and usually puts barriers too low. Spin–orbit coupling is left out, but for the levels of free O, OH and halogen atoms, which are from separate first-order PBE0 runs in our DFT code.", "CCSD(T)": "On restricted Hartree–Fock orbitals with a frozen core, in def2-TZVPP, plus MP2's change on going to def2-QZVPP. It isn't extrapolated to a complete basis. Transition metals' outer s and p shells, and the d shells of Ga to Br and In to I, are correlated in these valence bases with no counterpoise correction, which overbinds their saddles and complexes (by up to 26 kJ/mol, or 39%, in a few tests in MP2).", "thermal_terms": "Ideal gases at 1 bar, of rigid rotors with unscaled harmonic vibrations, each in one conformer. The entropy of modes under about 100 cm⁻¹ is damped by Grimme's formula. All the methods share these terms.", "rates": "Transition-state theory from the free reactants over each saddle, with Eckart's tunnelling. That is in series with their meeting, as hard spheres 5 Å across, and with the products' parting, by detailed balance with such a meeting (or for a single product, with its falling apart at kT/h). They're forward rates, in the limit of high pressure, with any complex in a steady state. An error of 10 kJ/mol changes one eightfold at 300 °C. The shared entropies' error can be tenfold too, and isn't in the spread."}, "known_errors": ["Against measurements on small molecules, ωB97M-V missed three of our five marks. Its reaction enthalpies are off by 7 kJ/mol on average (8%) in 27 cases with no transition metal, which passed, and by 20 (24%) in 14 with one, which missed. Its 16 rates of abstraction are off threefold on average, which passed. Its 12 other rates are off twentyfold, and their changes between like cases by 106%, which missed. The worst are its only two of transition metals: Ti(NMe2)4 with NH3 is ten million times too slow, for no known reason, and Fe(CO)4 with H2, which changes spin, 20,000 times too fast. Its 20 activation energies are off by 7 kJ/mol (42%), which missed. In that order CCSD(T), which lacks that Ti case, is off by 6%, 16%, elevenfold, eightfold and 21%. Four more cases have no calculated rate. Nearly all the rates are of silanes and germanes, and none is of Mo, W, Ru, Rh or Ir, nor of an exchange between centres, a silylation, an addition to an oxo or a transfer of O.", "In 47 random cases with a rate, most of them small, a separate search from other random starts gave one over ten times higher in 1 (2%), by 300,000 times, and over ten times lower in 2.", "DFT refines only the potential's lowest saddle for a stage, unless that fails. "], "molecules": {"RuCl4": {"spin": "singlet", "other_spins_over_it_kJ_mol": {"quintet": {"ωB97M-V": 25.2, "PW6B95-D3(BJ)": 20.9, "PBE0-D3(BJ)": 6.1, "r²SCAN-D4": -11.8}, "triplet": {"ωB97M-V": 33.0, "PW6B95-D3(BJ)": 28.4, "PBE0-D3(BJ)": 22.0, "r²SCAN-D4": 18.0}}, "reacting_bonds": ["Ru–Cl 2.16 Å, order 1.10"], "charges_e": ["Ru +0.51"], "dipole_D": 0.01, "symmetry_number": 12}, "HN(CH3)2": {"spin": "singlet", "reacting_bonds": ["H–N 1.01 Å, order 0.98"], "dipole_D": 1.07, "symmetry_number": 1}, "Ru(N(CH3)2)Cl3": {"spin": "singlet", "other_spins_over_it_kJ_mol": {"triplet": {"ωB97M-V": 31.5, "PW6B95-D3(BJ)": 26.8, "PBE0-D3(BJ)": 22.6, "r²SCAN-D4": 16.3}}, "reacting_bonds": ["Ru–N 1.77 Å, order 1.29"], "charges_e": ["Ru +0.50"], "dipole_D": 6.71, "symmetry_number": 1}, "HCl": {"spin": "singlet", "reacting_bonds": ["H–Cl 1.28 Å, order 0.99"], "dipole_D": 1.26, "symmetry_number": 1}}, "reaction_enthalpy_at_298_K_kJ_mol": {"ωB97M-V": -45.3, "PW6B95-D3(BJ)": -37.4, "PBE0-D3(BJ)": -42.4, "r²SCAN-D4": -38.7, "CCSD(T)": -61.6, "range": "24.2 kJ/mol, 54% of their mean size", "signs": "agree"}, "of_which_zero_point_kJ_mol": -11.5, "reaction_entropy_at_298_K_J_mol_K": -11.9, "ωB97M-V_reaction_free_energy_at_1_bar_kJ_mol": {"100 °C": -40.8, "200 °C": -39.9, "300 °C": -39.2, "400 °C": -38.6}, "paths": [{"whole_spin": "singlet", "tries": 128, "path": "The lowest found. A lower one may exist.", "stages": [{"imaginary_mode_cm-1": "353i", "enthalpy_over_the_free_reactants_at_298_K_kJ_mol": {"ωB97M-V": 8.5, "PW6B95-D3(BJ)": 13.7, "PBE0-D3(BJ)": 6.7, "r²SCAN-D4": 3.5, "CCSD(T)": -1.4, "range": "15.1 kJ/mol, of values near zero", "signs": "too near zero to tell"}, "of_which_zero_point_kJ_mol": -7.8, "entropy_at_298_K_J_mol_K": -166.6, "parting": ["Ru–Cl 2.65 Å, order 0.41", "H–N 1.69 Å, order 0.10"], "forming": ["Ru–N 1.92 Å, order 0.94", "H–Cl 1.35 Å, order 0.81"], "charge_on_the_first_reactants_atoms_e": -0.14, "structure_Å": "Ru 0.00 0.00 0.00; Cl 0.08 2.14 -0.61; Cl -0.38 -2.54 0.64; Cl 1.68 -0.56 -1.28; Cl 0.20 0.26 2.16; C -1.68 -1.10 -2.02; H -1.39 -0.38 -2.80; H -0.97 -1.93 -2.02; H -2.69 -1.49 -2.25; N -1.73 -0.47 -0.69; H -1.47 -1.86 0.24; C -2.73 0.59 -0.61; H -3.73 0.12 -0.67; H -2.62 1.33 -1.42; H -2.66 1.11 0.36"}], "lowest_complexes_found": [{"what": "the reactants' complex", "enthalpy_over_the_free_reactants_at_298_K_kJ_mol": {"ωB97M-V": -123.0, "PW6B95-D3(BJ)": -118.0, "PBE0-D3(BJ)": -124.4, "r²SCAN-D4": -123.9, "range": "6.4 kJ/mol, 5% of their mean size", "signs": "agree"}, "entropy_at_298_K_J_mol_K": -172.0, "parting": ["Ru–Cl 2.19 Å, order 1.05", "H–N 1.02 Å, order 0.94"], "forming": ["Ru–N 2.19 Å, order 0.45", "H–Cl 2.81 Å, order 0.00"], "charge_on_the_first_reactants_atoms_e": -0.2, "spin_on_them": 0.0}]}], "rates": {"°C": [100, 200, 300, 400], "log10_rate_constant_cm3_per_molecule_and_s": {"ωB97M-V": [-16.3, -15.8, -15.4, -15.1], "PW6B95-D3(BJ)": [-17.0, -16.4, -15.9, -15.5], "PBE0-D3(BJ)": [-16.0, -15.6, -15.3, -15.0], "r²SCAN-D4": [-15.6, -15.2, -15.0, -14.7], "CCSD(T)": [-14.9, -14.7, -14.6, -14.4], "range": [2.1, 1.7, 1.3, 1.1]}, "ωB97M-V_log10_chance_per_collision": [-6.8, -6.4, -6.1, -5.8], "ωB97M-V_limited_at_300_°C_by": "a saddle", "ωB97M-V_tunnelling_factor_at_the_highest_saddle": [1.1, 1.1, 1.0, 1.0]}, "doubts": ["Some of these results are doubtful; see the notes after them."], "notes_on_the_results": {"doubts": ["RuCl4 is lower as a quintet in r²SCAN-D4 (12 kJ/mol), but every method's values are for the singlet.", "A complex mixes spins (⟨S²⟩ is 0.24 in ωB97M-V, for 0), so one determinant describes it poorly, and nothing was projected out."]}, "run_times": ["search over shapes, conformers and spins, with the learned potential OrbMol-v2, 4 runs (2 to 13 atoms): 10 to 73 s each on 4 vCPUs (AMD EPYC).", "ωB97X-D3(BJ) relaxations and vibrations, and single points in four functionals, in PySCF (5 atoms): 3,400 s on 16 vCPUs (AMD EPYC).", "ωB97X-D3(BJ) relaxations and vibrations, and single points in four functionals, in PySCF, 2 runs (2 to 10 atoms): 8 to 95 s each on 4 vCPUs (AMD EPYC).", "ωB97X-D3(BJ) relaxations and vibrations, and single points in four functionals, in PySCF (13 atoms): 2,785 s on 8 vCPUs (AMD EPYC).", "search for a reaction's path, with the learned potential OrbMol-v2, 2 runs (15 atoms): 294 to 328 s each on 16 vCPUs (AMD EPYC).", "ωB97X-D3(BJ) saddle search and vibrations, and single points in four functionals, in PySCF (15 atoms): 2,425 s on 8 vCPUs (Intel Xeon).", "ωB97X-D3(BJ) relaxation of a complex, its vibrations, and single points in four functionals, in PySCF (15 atoms): 3,738 s on 8 vCPUs (AMD EPYC).", "CCSD(T) in a triple-zeta basis, and MP2 in that and a quadruple-zeta one, in PySCF (15 atoms): 7,564 s on 32 vCPUs (AMD EPYC).", "CCSD(T) in a triple-zeta basis, and MP2 in that and a quadruple-zeta one, in PySCF (5 atoms): 392 s on 8 vCPUs (AMD EPYC).", "CCSD(T) in a triple-zeta basis, and MP2 in that and a quadruple-zeta one, in PySCF, 2 runs (2 to 10 atoms): 4 to 91 s each on 4 vCPUs (AMD EPYC).", "CCSD(T) in a triple-zeta basis, and MP2 in that and a quadruple-zeta one, in PySCF (13 atoms): 3,942 s on 16 vCPUs (AMD EPYC)."]}